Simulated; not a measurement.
{"formula": "Y2AuGe2", "space_group": "C2/m", "property": "magnetic ground state among collinear orders", "method": {"name": "r²SCAN", "program": "dft", "known_error": "On metals with no moment on V to Ni or in an f shell in our tests, it told rightly whether a magnet has a net moment or is an antiferromagnet in 4 of 7, gave moments to 7 of 18 that have no magnetic order, and made weak magnets' moments several times too large. Its competing phases and elements may have used any of our builds. Put on one zero, their energies agreed within 0.13 meV per atom in nine of ten, but about one magnetic run in fifty ended in another state."}, "notes": ["The moments are spins alone, and a site's is that within a sphere whose radius is about 0.4 of its atom's shortest bond.", "A label such as Y1 counts that element's sites, in the structure's order.", "The values with spin–orbit coupling rest on a further run, with no atom moved and the spins started along c. All the others leave it out."], "caution": "Some of these results are doubtful; see the notes after them.", "structure": {"cell": {"a": 10.764, "b": 4.324, "c": 10.369, "beta": 117.41}, "sites": [["Y", "4i", 0.0036, 0, 0.323], ["Y", "4i", 0.1865, 0, 0.1044], ["Au", "4i", 0.282, 0, 0.6575], ["Ge", "4i", 0.3646, 0, 0.4352], ["Ge", "4i", 0.4666, 0, 0.1081]], "relaxed_in": "r²SCAN", "starting_structure": "a guess, made by putting other elements into a known structure and scaling its cell"}, "values": {"magnetic_order": "ferromagnetic", "kind_of_order_is_decided_in_this_method": true, "net_moment_μB_per_formula_unit": 0.37, "magnetisation_T": 0.04, "site_moments_μB": {"Y1": 0.04, "Y2": 0.09}, "spin_polarisation_at_fermi_level_percent": -34, "with_spin_orbit": {"net_spin_moment_μB_per_formula_unit": 0.32}, "without_it_on_the_same_k_points": {"net_spin_moment_μB_per_formula_unit": 0.3}, "list_of_orders": [{"order": "parallel spins", "energy_meV_per_magnetic_atom": 0}, {"order": "no moments", "energy_meV_per_magnetic_atom": 12.1}]}, "ground_state": {"method": "r²SCAN", "program": "dft", "energy_above_hull_meV_per_atom": 51}, "notes_on_the_results": {"notes": ["By their coarse meshes of k-points, the list's energies can be several meV off.", "The polarisation is averaged over about 0.1 eV, and is negative since it favours the minority spin.", "DFT often gives a metal weak moments that the real one lacks, so this one's may not be real.", "This is the lowest state found from seven collinear starts. The list's distances and energies, per magnetic atom, are from rougher runs with fewer k-points, on the structure relaxed from parallel spins. With the two compared states relaxed and with the full k-points, the best other state lies 9.3 meV per magnetic atom higher. Most of the moment lies outside the spheres of the atoms that count as magnetic, so these energies aren't couplings between those atoms' spins. The atoms that count as magnetic here are half of the Y."]}}